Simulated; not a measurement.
{"film": "amorphous In–Ga–Zn oxide (In:Ga:Zn = 1:1:4)", "defect": "an added N₂ molecule", "method": "Plane-wave PAW DFT in our DFT code, at the one k-point (¼, ¼, ¼) and at the film's own fixed lattice. r²SCAN found the structures, with the middle of a smooth cutoff at 330 eV in the searches and then at 540 eV. HSE06, DD-PBE0 and HISS are single points at those structures, at 510 eV. DD-PBE0 has 1/ε∞ = 0.272 of exact exchange, by the film's calculated ε∞, and HISS is a double range-separated hybrid. An even number of electrons was relaxed without spin, and then tested for a lower magnetic state in r²SCAN, but not in the hybrids. \"HSE06, relaxed\" is no single point, but has each structure converged again in HSE06. At each charge DFT relaxed starting structures about the site. Where a first round of those gave a form of the wanted sort, with an even number of electrons, a learned potential proposed more. The lowest form of that sort was taken, which needn't be the lowest in the cell. Where hops were searched, it then settled, step by step, into any lower minimum that it reaches with its charge kept, either over less than 0.2 eV or, if that minimum is no hop away, by a way no higher than its lowest hop. The film wasn't annealed about it. Only whole, neutral N₂ was searched. The first starts lay within about 3.5 Å of the chosen O, and were followed wherever they relaxed to. No dispersion correction was added, which would lower a molecule's energy in the film. Its turning and rattling are treated as harmonic vibrations, which is crude in a wide void. A formation energy counts from the free molecule at rest. A site that has no such form, as one that traps nothing, has no value. Two sites that lead to one form count once. Each quantity is over the sites that have it in all the methods shown, if there are at least four, and a method that lacks over a fifth of its sites isn't shown. Any groups are by the metals about the defect's anion, or for a level or a filling about the O that was taken out.", "film's_making": "The film is modelled by 6 cubic, periodic and stoichiometric cells of 156 atoms, with no surface and no hydrogen of their own. A learned potential cooled each from a melt, at 10 K/ps from 1,900 to 700 K, at no pressure. 2 more of this film's cells were dropped for beginning to crystallise. r²SCAN relaxed the cells to zero pressure, though a cube keeps a shear stress of about 1 GPa, and aged them: it put a vacancy (neutral, and +2) or a proton at each O, or a hydride beside each metal atom, relaxed, undid that and relaxed again, and kept any form that was over 0.04 eV lower with no O–O or metal–metal bond. A wider search can still find lower ones. A sputtered or ALD film isn't made so, and its structure may differ.", "known_errors": {"levels": "At 30 sites of ten such defects in three compositions, r²SCAN's search was repeated with up to twice the starts and other random shakes. Of their 55 forms, 51 kept their energy within 0.05 eV. The other four differed by 0.3 to 0.5 eV (20 to 35% of r²SCAN's mean gap), two each way, so a search can miss a lower form. In cells four times as large, relaxed again in r²SCAN at the lower cutoff and with no new search, 55 formation energies moved by 0.13 eV, and 39 levels by 0.12 (root mean squares; both about 9% of that gap). Those of charged added O, of two holes and of two trapped electrons moved by up to 0.5. At the same structures, 16 r²SCAN levels differed in VASP by 0.04 eV, and 47 formation energies by 0.08 (root mean squares; 3 and 6% of that gap)."}, "lab_check": {"levels": "No energy or level of this defect in an amorphous film was compared with a measurement, so those and their trends with composition are unchecked."}, "density_g/cm³": 5.7, "sites": "6 in 6 cells, each an O that was chosen beside its cell's widest void", "of_which_had_their_hops_searched,_and_so_could_settle_lower": 6, "mean_gap_eV": {"r²SCAN": 1.21, "HSE06": 2.37, "DD-PBE0": 3.28, "HISS": 3.27, "HSE06, relaxed": 2.42}, "the formation energy at charge 0, in eV": {"sites": 6, "mean": {"r²SCAN": 0.75, "HSE06": 1.17, "DD-PBE0": 1.14, "HISS": 1.08, "HSE06, relaxed": 1.16}, "standard_deviation": {"r²SCAN": 0.28, "HSE06": 0.3, "DD-PBE0": 0.3, "HISS": 0.32, "HSE06, relaxed": 0.3}, "least": {"r²SCAN": 0.3, "HSE06": 0.67, "DD-PBE0": 0.65, "HISS": 0.58, "HSE06, relaxed": 0.67}, "most": {"r²SCAN": 1.05, "HSE06": 1.5, "DD-PBE0": 1.48, "HISS": 1.48, "HSE06, relaxed": 1.5}}}